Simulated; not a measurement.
{"formula": "Ra6Te5S", "space_group": "C2/m", "property": "orbital make-up of the electronic states", "method": {"name": "r²SCAN+rVV10, with Löwdin's projections of the states", "program": "our DFT code", "known_error": "In our tests on 61 crystals, our DFT code and VASP agreed within 0.05 eV on a centre and 1 point on a share nine times in ten, but another choice of orbitals often changes a share by 10 to 60% of itself, and typically moves a centre by 0.1 eV, or by 0.3 for an early metal's d and 0.7 for a metal's p."}, "notes": ["Our DFT code projects the states on free atoms' orbitals, made orthogonal by Löwdin's method, and our own script averages over energy, so counts and shares are approximate.", "A shell's centre is the mean energy of the middle 80% of its filled states, over all its element's atoms, and its marks are the means around their 10% and 90% points. Its count includes its share of the bonds, so a formally empty shell has one too.", "Energies are from the valence-band top, and states are counted down to −17 eV. A shell may have gaps between its marks, so its centre is a mean and needn't be a level. Weight in a distant band can pull a mark far out, and the centre too.", "The shares of the highest filled and the lowest empty state are means over any states that are degenerate with them. Those within 0.3 eV can differ, since a flatter band nearby can outweigh that state.", "The rest of the states lies in shells that aren't named, such as most elements' outer s, or in no orbital, as between the atoms. Most metals' empty p shells aren't projected on, so their neighbours' counts and shares take in part of that weight.", "The empty d shell of Ra is projected on for the shares, and not for the counts.", "The d shell of Ra is wide enough to take in part of the neighbours' states, so its weight in the filled states can be too high.", "These states are calculated without spin–orbit coupling, which would split Te 5p.", "The remaining notes are on the crystal's structure and ground state.", "Nearly all the compounds of Ra from which the hull is built are copies of like elements' compounds, so a missing competing phase is likelier than usual.", "The gap in r²SCAN+rVV10 is typically 20 to 30% too narrow, by our tests.", "With spin–orbit coupling a gap in r²SCAN+rVV10 is usually too narrow, so it needn't be nearer the real one than the gap without."], "values": {"filled_shells": {"Te 5s": {"electrons_per_atom": 1.9, "centre_eV": -9.17, "lower_mark_eV": -11.2, "upper_mark_eV": -8.7}, "Te 5p": {"electrons_per_atom": 5.4, "centre_eV": -0.79, "lower_mark_eV": -1.6, "upper_mark_eV": -0.3}, "S 3p": {"electrons_per_atom": 5.5, "centre_eV": -1.15, "lower_mark_eV": -1.7, "upper_mark_eV": -0.7}}, "shares_within_0.3_eV_of_the_valence_band_top_percent": {"Te 5p": 86, "Ra 6d": 8, "S 3p": 2, "the rest": 4}, "shares_within_0.3_eV_of_the_conduction_band_bottom_percent": {"Ra 6d": 95, "Te 5p": 2, "the rest": 2}, "shares_of_the_highest_filled_state_percent": {"Te 5p": 93, "S 3p": 3, "Ra 6d": 1, "the rest": 3}, "shares_of_the_lowest_empty_state_percent": {"Ra 6d": 98, "the rest": 2}}, "structure": {"cell": {"a": 8.716, "b": 15.087, "c": 8.705, "beta": 109.53}, "sites": [["Ra", "4i", 0.2629, 0, 0.742], ["Ra", "8j", 0.2399, 0.3407, 0.7419], ["Te", "2a", 0, 0, 0], ["Te", "4g", 0, 0.3293, 0], ["Te", "4h", 0, 0.1661, 0.5], ["S", "2d", 0, 0.5, 0.5]], "relaxed_in": "r²SCAN+rVV10", "starting_structure": "a guess, made by putting other elements into another crystal's structure, with its cell estimated from like compounds, by learned potentials and a fit to DFT's volumes"}, "ground_state": {"method": "r²SCAN+rVV10", "program": "our DFT code", "energy_above_hull_meV_per_atom": 21, "magnetic_order": "none"}, "run_times": {"this_property": ["Our DFT code, r²SCAN+rVV10 single point with density of states, 2 runs (12 atoms, 48 k-points, 448-point k-mesh for the density of states): 40 s to 2.2 min each on 16 vCPUs.", "Of these, the runs added for the analysis of the shells (methods run: r²SCAN+rVV10) used 11 vCPU-minutes.", "Of these, the runs added for the analysis of the band edges (methods run: r²SCAN+rVV10) used 36 vCPU-minutes.", "A calculation may also rest on runs that weren't added for it."]}}